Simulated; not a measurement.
{"material": "Fm-3m CaF₂(111) on C2/m As₂Te₃(100)", "family": "junctions of semiconductors and insulators", "design": {"substrate": "As2Te3", "film": "CaF2", "fit": 1}, "method": "One abrupt interface between two stoichiometric slabs in vacuum, at 0 K, with the film strained to the substrate. Indices are on the axes of each space group's standard setting. Each crystal was relaxed beforehand in r²SCAN+rVV10 in VASP. The learned potential PET-MAD ranked its faces and endings, and with D3 chose the arrangement, and but for magnetic metals and some other magnets set the film's thinning and inner displacements and each slab's far face, which DFT holds as they are. r²SCAN+rVV10 in our DFT code (PAW, 480 eV, dipole correction) relaxed up to 6 Å on each side of the interface, and the same atoms of each slab alone, for up to three pairs of endings. The values are those of the pair with the highest work of separation less the cost of its two cuts, which is the potential's less what the bare slabs gain in DFT. Band edges are those of the unstrained bulk crystals in HSE06, plus any spin–orbit shift from r²SCAN in VASP, lined up by the atoms' potentials in each slab's middle, and followed to the interface along any field there.", "check_against_measurements": {"summary": "The valence offsets were compared with published measurements on 103 pairs, whatever face was measured, and the conduction offsets on 40, many of them derived from measured gaps. They were 0.91 and 0.93 eV off (root mean square). Half of the valence offsets were within 0.38 eV, but 19 missed by over 1 eV, and the worst by 3.9 eV. Sorted afterwards, those with a face that is said to be made neutral by a partly filled plane, or with a warning of a field, did no better than predicting no change, and those with a gap of over 6 eV were about 1.2 eV off. The work and the dipole are unchecked. About a fifth of the library was added after this comparison: most of its magnets, ordered alloys and semimetals, every crystal of over 24 atoms, and those with Pr, Nd or a noble gas.", "properties": {"valence offset": {"bar": "missed, with a mean error in a change of 0.92 eV, against a bar of 0.35 and 1.76 for predicting no change", "least_change_taken_as_resolved": "0.95 eV"}, "conduction offset": {"bar": "missed, with a mean error in a change of 0.70 eV, against a bar of 0.35 and 1.42 for predicting no change", "least_change_taken_as_resolved": "0.95 eV"}}}, "known_limit": "Our DFT code often warns that a k-mesh, which is shifted off Γ, lacks the crystal's symmetry. For 107 bulk crystals with that warning, the HSE06 gaps were within 0.1 eV of VASP's. Its effect on the slabs is untested.", "warnings": ["Spin–orbit coupling may close or invert As₂Te₃'s gap, which these edges don't allow for, so they may be out by a few tenths of an eV.", "Nothing tests how far the two crystals would react in time, or whether this interface could be grown. Other faces, endings or oxygen contents can give very different values."], "substrate": {"formula": "As2Te3", "space_group": "C2/m", "lattice_lengths_A": [14.653, 4.022, 10.022], "face": "(100)", "cells_in_the_ending": 1, "outer_planes_before_relaxing": "Te, AsTe at 1.3 Å, AsTe at 2.6 Å", "on_the_relaxed_bare_face": "each element's outermost atom lies at a depth of 0.0 Å for Te and 1.2 Å for As", "hse06_gap_eV": 0.67, "r2scan_rvv10_gap_without_spin_orbit_coupling_eV": 0.57, "spin_orbit_coupling_included": true, "bare_ionisation_energy_eV": 4.88, "bare_electron_affinity_eV": 4.22}, "film": {"formula": "CaF2", "space_group": "Fm-3m", "lattice_lengths_A": [5.427, 5.427, 5.427], "face": "(111)", "cells_in_the_ending": 1, "outer_planes_before_relaxing": "F, Ca at 0.8 Å, F at 1.6 Å", "on_the_relaxed_bare_face": "each element's outermost atom lies at a depth of 0.0 Å for F and 0.8 Å for Ca", "note": "The lattice lengths are the unstrained crystal's, and the bare levels the strained film's.", "hse06_gap_eV": 9.49, "r2scan_rvv10_gap_without_spin_orbit_coupling_eV": 7.94, "spin_orbit_coupling_included": false, "bare_ionisation_energy_eV": 9.5, "bare_electron_affinity_eV": 0.01}, "fit": "6 cells of CaF₂(111) on 2 of As₂Te₃(100), with [10-1] along [010], in 80.6 Å² and 188 atoms; the film is strained by +4.8% and +0.5% in the plane and −2.4% along its normal", "values": {"valence_offset_eV": -4.71, "conduction_offset_eV": 4.12, "work_of_separation_J_per_m2": 0.17, "shortest_distance_across_A": 3.09, "interface_dipole_eV": -0.09, "alignment": "straddling (type I), with the lower conduction edge in As₂Te₃ and the higher valence edge in As₂Te₃"}, "standard_errors": {}, "definitions": {"valence_offset_eV": "The film's valence edge less the substrate's.", "conduction_offset_eV": "The film's conduction edge less the substrate's.", "work_of_separation_J_per_m2": "The energy to part the interface into two relaxed slabs, with the film still strained.", "shortest_distance_across_A": "The shortest distance between an atom of the substrate and one of the film.", "interface_dipole_eV": "How far joining raises the film's levels against the substrate's, from where a common vacuum level puts them."}, "search": ["the learned potential PET-MAD, with D3's dispersion, relaxed 32 placings, and has a work of separation of 0.23 J/m² for this one", "As₂Te₃ ends, before relaxing and in one cell of its face, in Te, AsTe at 1.3 Å, AsTe at 2.6 Å", "CaF₂ ends, before relaxing and in one cell of its face, in F, Ca at 0.8 Å, F at 1.6 Å"], "other_endings": [], "bonding": "shortest distance across 3.09 Å (F–Te, the film's atom first); contacts within 1.17 times their covalent radii and 0.7 Å of both atoms' shortest: Ca–Te 2.5 per nm² at 3.47–3.50 Å", "structure": {"cell_A": [[4.022, 0.0, 0.0], [0.0, 20.045, 0.0], [0.0, 0.0, 61.44]], "symbols": "Te As Te As Te Te As Te As Te Te As Te As Te Te As Te As Te Te As Te As Te Te As Te As Te Te As Te As Te Te As Te As Te Te As Te As Te Te As Te As Te Te As Te As Te Te As Te As Te Te As Te As Te Te As Te As Te Te As Te As Te Te As Te As Te F Ca F F Ca F F Ca F F Ca F F Ca F F Ca F F Ca F F Ca F F Ca F F Ca F F Ca F F Ca F F Ca F F Ca F F Ca F F Ca F F Ca F F Ca F F Ca F F Ca F F Ca F F Ca F F Ca F F Ca F F Ca F F Ca F F Ca F F Ca F F Ca F F Ca F F Ca F F Ca F F Ca F F Ca F F Ca F F Ca F", "substrate_atoms": 80, "positions_from_the_learned_potential_A": [[2.01, 5.13, 6.95], [4.02, 6.5, 8.15], [4.01, 1.83, 8.36], [2.0, 3.48, 9.49], [2.0, 8.78, 9.79], [4.02, 5.36, 10.51], [4.01, 0.61, 10.82], [2.0, 2.27, 11.94], [2.01, 7.55, 12.12], [0.0, 8.96, 13.32], [4.02, 4.61, 14.32], [2.01, 6.02, 15.52], [2.01, 1.3, 15.7], [4.02, 2.95, 16.81], [4.02, 8.18, 17.08], [2.01, 4.8, 17.87], [2.01, 0.01, 18.14], [4.02, 1.66, 19.24], [4.02, 6.96, 19.42], [2.01, 8.37, 20.63], [2.01, 4.02, 21.62], [0.0, 5.43, 22.83], [4.02, 0.71, 23.0], [2.01, 2.36, 24.11], [2.01, 7.59, 24.38], [4.02, 4.21, 25.17], [0.0, 9.44, 25.44], [2.01, 1.07, 26.55], [2.01, 6.37, 26.72], [0.0, 7.78, 27.93], [4.02, 3.43, 28.92], [2.02, 4.8, 30.16], [2.01, 0.12, 30.28], [0.02, 1.74, 31.45], [4.0, 7.0, 31.71], [2.0, 3.59, 32.49], [1.99, 8.89, 32.73], [0.03, 0.49, 33.89], [4.02, 5.87, 34.09], [1.96, 7.3, 35.19], [2.01, 15.15, 6.95], [4.02, 16.53, 8.15], [4.01, 11.85, 8.36], [2.0, 13.51, 9.49], [2.0, 18.8, 9.79], [4.02, 15.39, 10.51], [4.01, 10.63, 10.82], [2.0, 12.29, 11.94], [2.01, 17.58, 12.12], [0.0, 18.98, 13.32], [4.02, 14.64, 14.32], [2.01, 16.04, 15.52], [2.01, 11.32, 15.7], [4.02, 12.97, 16.81], [4.02, 18.2, 17.08], [2.01, 14.82, 17.87], [2.01, 10.03, 18.14], [4.02, 11.68, 19.24], [4.02, 16.98, 19.42], [2.01, 18.39, 20.63], [2.01, 14.05, 21.62], [0.0, 15.45, 22.83], [4.02, 10.73, 23.0], [2.01, 12.38, 24.11], [2.01, 17.61, 24.38], [4.02, 14.23, 25.17], [0.0, 19.46, 25.44], [2.01, 11.09, 26.55], [2.01, 16.39, 26.72], [0.0, 17.8, 27.93], [4.02, 13.45, 28.92], [2.01, 14.83, 30.14], [2.03, 10.15, 30.27], [4.01, 11.76, 31.44], [0.04, 17.02, 31.7], [2.04, 13.61, 32.47], [2.03, 18.9, 32.74], [4.0, 10.51, 33.89], [0.02, 15.86, 34.07], [2.07, 17.29, 35.19], [1.07, 13.95, 54.49], [3.08, 15.08, 53.73], [1.07, 16.19, 52.98], [3.08, 15.12, 51.43], [1.06, 16.23, 50.68], [1.07, 14.0, 49.94], [1.07, 16.27, 48.36], [1.07, 14.04, 47.62], [3.08, 15.14, 46.88], [1.07, 14.04, 45.3], [3.08, 15.15, 44.56], [1.07, 16.26, 43.83], [3.09, 15.18, 42.23], [1.07, 16.29, 41.52], [1.09, 14.07, 40.74], [1.09, 16.35, 39.18], [1.1, 14.09, 38.46], [3.13, 15.2, 37.67], [3.08, 17.29, 54.49], [1.07, 18.42, 53.73], [3.08, 19.53, 52.98], [1.07, 18.46, 51.43], [3.07, 19.57, 50.68], [3.08, 17.34, 49.94], [3.08, 19.61, 48.36], [3.08, 17.38, 47.62], [1.07, 18.48, 46.88], [3.08, 17.39, 45.3], [1.07, 18.49, 44.56], [3.08, 19.6, 43.83], [1.07, 18.53, 42.23], [3.06, 19.64, 41.52], [3.09, 17.4, 40.76], [3.01, 19.67, 39.19], [3.08, 17.43, 38.49], [0.95, 18.61, 37.65], [1.07, 0.59, 54.49], [3.08, 1.72, 53.73], [1.07, 2.82, 52.98], [3.08, 1.76, 51.43], [1.06, 2.87, 50.68], [1.07, 0.64, 49.94], [1.07, 2.91, 48.36], [1.07, 0.67, 47.62], [3.08, 1.78, 46.88], [1.07, 0.68, 45.3], [3.08, 1.79, 44.56], [1.07, 2.89, 43.83], [3.06, 1.82, 42.23], [1.05, 2.93, 41.52], [1.03, 0.7, 40.75], [1.04, 2.97, 39.19], [1.01, 0.75, 38.46], [3.05, 1.86, 37.65], [3.08, 3.93, 54.49], [1.07, 5.06, 53.73], [3.08, 6.16, 52.98], [1.07, 5.1, 51.43], [3.07, 6.21, 50.68], [3.08, 3.98, 49.94], [3.08, 6.25, 48.36], [3.08, 4.01, 47.62], [1.07, 5.12, 46.88], [3.08, 4.02, 45.3], [1.07, 5.13, 44.56], [3.08, 6.23, 43.83], [1.06, 5.16, 42.23], [3.07, 6.27, 41.52], [3.06, 4.05, 40.74], [3.07, 6.32, 39.18], [3.05, 4.06, 38.46], [1.03, 5.18, 37.67], [1.07, 7.27, 54.49], [3.08, 8.4, 53.73], [1.07, 9.5, 52.98], [3.08, 8.44, 51.43], [1.06, 9.55, 50.68], [1.07, 7.32, 49.94], [1.07, 9.59, 48.36], [1.07, 7.36, 47.62], [3.08, 8.46, 46.88], [1.07, 7.36, 45.3], [3.08, 8.47, 44.56], [1.07, 9.57, 43.83], [3.08, 8.5, 42.23], [1.09, 9.62, 41.52], [1.06, 7.38, 40.76], [1.13, 9.65, 39.19], [1.07, 7.41, 38.49], [3.19, 8.58, 37.65], [3.08, 10.61, 54.49], [1.07, 11.74, 53.73], [3.08, 12.85, 52.98], [1.07, 11.78, 51.43], [3.07, 12.89, 50.68], [3.08, 10.66, 49.94], [3.08, 12.93, 48.36], [3.08, 10.7, 47.62], [1.07, 11.8, 46.88], [3.08, 10.7, 45.3], [1.07, 11.81, 44.56], [3.08, 12.92, 43.83], [1.08, 11.85, 42.23], [3.09, 12.95, 41.52], [3.12, 10.72, 40.74], [3.11, 12.99, 39.19], [3.13, 10.77, 38.46], [1.11, 11.88, 37.65]], "relaxed_positions_A": [[2.01, 5.13, 6.95], [4.02, 6.5, 8.15], [4.01, 1.83, 8.36], [2.0, 3.48, 9.49], [2.0, 8.78, 9.79], [4.02, 5.36, 10.51], [4.01, 0.61, 10.82], [2.0, 2.27, 11.94], [2.01, 7.55, 12.12], [0.0, 8.96, 13.32], [4.02, 4.61, 14.32], [2.01, 6.02, 15.52], [2.01, 1.3, 15.7], [4.02, 2.95, 16.81], [4.02, 8.18, 17.08], [2.01, 4.8, 17.87], [2.01, 0.01, 18.14], [4.02, 1.66, 19.24], [4.02, 6.96, 19.42], [2.01, 8.37, 20.63], [2.01, 4.02, 21.62], [0.0, 5.43, 22.83], [4.02, 0.71, 23.0], [2.01, 2.36, 24.11], [2.01, 7.59, 24.38], [4.02, 4.21, 25.17], [0.0, 9.44, 25.44], [2.01, 1.07, 26.55], [2.01, 6.37, 26.72], [0.0, 7.78, 27.93], [4.02, 3.43, 28.92], [2.01, 4.83, 30.14], [2.01, 0.15, 30.27], [0.02, 1.77, 31.41], [4.01, 7.04, 31.65], [2.0, 3.6, 32.47], [2.0, 8.9, 32.7], [0.01, 0.49, 33.86], [4.04, 5.86, 33.99], [2.0, 7.28, 35.14], [2.01, 15.15, 6.95], [4.02, 16.53, 8.15], [4.01, 11.85, 8.36], [2.0, 13.51, 9.49], [2.0, 18.8, 9.79], [4.02, 15.39, 10.51], [4.01, 10.63, 10.82], [2.0, 12.29, 11.94], [2.01, 17.58, 12.12], [0.0, 18.98, 13.32], [4.02, 14.64, 14.32], [2.01, 16.04, 15.52], [2.01, 11.32, 15.7], [4.02, 12.97, 16.81], [4.02, 18.2, 17.08], [2.01, 14.82, 17.87], [2.01, 10.03, 18.14], [4.02, 11.68, 19.24], [4.02, 16.98, 19.42], [2.01, 18.39, 20.63], [2.01, 14.05, 21.62], [0.0, 15.45, 22.83], [4.02, 10.73, 23.0], [2.01, 12.38, 24.11], [2.01, 17.61, 24.38], [4.02, 14.23, 25.17], [0.0, 19.46, 25.44], [2.01, 11.09, 26.55], [2.01, 16.39, 26.72], [0.0, 17.8, 27.93], [4.02, 13.45, 28.92], [2.01, 14.85, 30.14], [2.01, 10.18, 30.26], [4.01, 11.8, 31.4], [0.01, 17.06, 31.64], [2.02, 13.62, 32.47], [2.02, 18.91, 32.7], [4.01, 10.52, 33.85], [-0.02, 15.86, 33.98], [2.03, 17.27, 35.14], [1.07, 13.96, 54.48], [3.08, 15.08, 53.72], [1.07, 16.19, 52.97], [3.08, 15.12, 51.42], [1.06, 16.23, 50.67], [1.07, 14.0, 49.93], [1.07, 16.27, 48.35], [1.07, 14.04, 47.61], [3.08, 15.14, 46.87], [1.07, 14.05, 45.3], [3.08, 15.15, 44.56], [1.07, 16.26, 43.82], [3.09, 15.18, 42.24], [1.07, 16.29, 41.51], [1.08, 14.07, 40.75], [1.08, 16.34, 39.2], [1.1, 14.09, 38.46], [3.12, 15.2, 37.73], [3.08, 17.3, 54.48], [1.07, 18.43, 53.72], [3.08, 19.53, 52.97], [1.07, 18.46, 51.42], [3.07, 19.58, 50.67], [3.08, 17.35, 49.93], [3.08, 19.61, 48.35], [3.08, 17.38, 47.61], [1.07, 18.49, 46.87], [3.08, 17.39, 45.3], [1.07, 18.49, 44.56], [3.08, 19.6, 43.82], [1.07, 18.53, 42.24], [3.06, 19.64, 41.5], [3.08, 17.4, 40.76], [3.03, 19.68, 39.21], [3.07, 17.43, 38.48], [0.98, 18.6, 37.74], [1.07, 0.59, 54.48], [3.08, 1.72, 53.72], [1.07, 2.83, 52.97], [3.08, 1.76, 51.42], [1.06, 2.87, 50.67], [1.07, 0.64, 49.93], [1.07, 2.91, 48.35], [1.07, 0.68, 47.61], [3.08, 1.78, 46.87], [1.07, 0.68, 45.3], [3.08, 1.79, 44.56], [1.07, 2.9, 43.82], [3.06, 1.83, 42.24], [1.05, 2.93, 41.51], [1.04, 0.7, 40.76], [1.04, 2.96, 39.21], [1.02, 0.75, 38.46], [3.04, 1.87, 37.7], [3.08, 3.93, 54.48], [1.07, 5.06, 53.72], [3.08, 6.17, 52.97], [1.07, 5.1, 51.42], [3.07, 6.21, 50.67], [3.08, 3.98, 49.93], [3.08, 6.25, 48.35], [3.08, 4.02, 47.61], [1.07, 5.12, 46.87], [3.08, 4.02, 45.3], [1.07, 5.13, 44.56], [3.08, 6.24, 43.82], [1.06, 5.16, 42.24], [3.07, 6.27, 41.51], [3.06, 4.05, 40.75], [3.06, 6.32, 39.2], [3.05, 4.07, 38.46], [1.02, 5.17, 37.73], [1.07, 7.27, 54.48], [3.08, 8.4, 53.72], [1.07, 9.51, 52.97], [3.08, 8.44, 51.42], [1.06, 9.55, 50.67], [1.07, 7.32, 49.93], [1.07, 9.59, 48.35], [1.07, 7.36, 47.61], [3.08, 8.46, 46.87], [1.07, 7.37, 45.3], [3.08, 8.47, 44.56], [1.07, 9.58, 43.82], [3.08, 8.51, 42.24], [1.08, 9.62, 41.5], [1.06, 7.38, 40.77], [1.12, 9.65, 39.21], [1.07, 7.41, 38.48], [3.16, 8.57, 37.73], [3.08, 10.61, 54.48], [1.07, 11.74, 53.72], [3.08, 12.85, 52.97], [1.07, 11.78, 51.42], [3.07, 12.89, 50.67], [3.08, 10.66, 49.93], [3.08, 12.93, 48.35], [3.08, 10.7, 47.61], [1.07, 11.8, 46.87], [3.08, 10.71, 45.3], [1.07, 11.81, 44.56], [3.08, 12.92, 43.82], [1.08, 11.85, 42.24], [3.09, 12.95, 41.5], [3.11, 10.73, 40.75], [3.11, 12.98, 39.21], [3.12, 10.77, 38.45], [1.1, 11.89, 37.7]], "largest_force_eV_per_A": 0.051}, "run_times": ["structure search with the learned potential PET-MAD and D3 (188 atoms): 422 s on 16 vCPUs (AMD EPYC).", "r²SCAN+rVV10 potentials and edges of a bulk crystal in our DFT code, 2 runs (3 to 10 atoms): 6 to 9 s each on 16 vCPUs (AMD EPYC, Intel Xeon).", "HSE06 band edges of a bulk crystal in our DFT code, 2 runs (3 to 10 atoms): 5 to 19 s each on 16 vCPUs (AMD EPYC, Intel Xeon).", "r²SCAN+rVV10 relaxation of a slab in our DFT code, 3 runs (80 to 188 atoms): 110 to 3,283 s each on 16 vCPUs (AMD EPYC, Intel Xeon).", "r²SCAN+rVV10 single point of a slab in our DFT code, 3 runs (80 to 188 atoms): 136 to 1,120 s each on 16 vCPUs (AMD EPYC, Intel Xeon)."]}